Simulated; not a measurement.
{"title": "On bare bixbyite Y₂O₃(111), one Y atom takes 2 Me₂amd", "sort": "removal by an acid", "series": [{"series": "On oxides, a metal atom takes 2 Me₂amd", "what_changes": "the surface", "here": "bare bixbyite Y₂O₃(111)"}, {"series": "On the (111) face of a bixbyite oxide, a metal atom takes 2 Me₂amd", "what_changes": "the compound", "here": "Y₂O₃"}, {"series": "On bare bixbyite Y₂O₃(111), one Y atom takes 2 of an anionic ligand", "what_changes": "the ligand", "here": "Me₂amd"}, {"series": "On bare bixbyite Y₂O₃(111), one Y atom takes one Me₂amd after another", "what_changes": "their number", "here": 2}], "method": "The structures were to be converged with r²SCAN+rVV10 on a slab, in the DFT code, after any search for them with a learned potential.", "no_result": "In 144 relaxations, from the site as it was prepared, the potential found no minimum for the Y atom with 2 Me₂amd on it, or for a state on the way to it. Most often a ligand was no longer bonded to the reacting atom.", "run_times": ["r²SCAN+rVV10 relaxation, with the learned potential PET-MAD choosing the steps, 5 runs (120 to 136 atoms): 65 to 290 s each on 16 vCPUs (AMD EPYC, Intel Xeon).", "r²SCAN+rVV10 single point, with a search for lower electronic states, 5 runs (120 to 136 atoms): 198 to 484 s each on 16 vCPUs (AMD EPYC, Intel Xeon, Intel Xeon Platinum 8259CL).", "search for low forms with the learned potential PET-MAD and D3(BJ), 5 runs (120 to 136 atoms): 1,667 to 3,117 s each on 16 vCPUs (AMD EPYC, Intel Xeon).", "search for low forms with the learned potential PET-MAD and D3(BJ) (120 atoms): 2,345 s on 32 vCPUs (AMD EPYC).", "rev-vdW-DF2 single point, with a search for lower electronic states, 2 runs (120 to 136 atoms): 75 to 140 s each on 16 vCPUs (AMD EPYC, Intel Xeon).", "RPBE single point, with a search for lower electronic states, 2 runs (120 to 136 atoms): 60 to 106 s each on 16 vCPUs (AMD EPYC, Intel Xeon).", "HSE06-D3(BJ) single point, with a search for lower electronic states (120 atoms): 18 s on one H200.", "ωB97M-V single point, with a search for lower electronic states (120 atoms): 44 s on one H200.", "HSE06-D3(BJ) single point, with a search for lower electronic states (136 atoms): 23 s on one H100.", "ωB97M-V single point, with a search for lower electronic states (136 atoms): 59 s on one H100.", "search for a molecule's low forms with the learned potential OrbMol-v2 (16 atoms): 80 s on 8 vCPUs (AMD EPYC).", "r²SCAN+rVV10 relaxation of a molecule in the DFT code, with the learned potential OrbMol-v2 choosing the steps, 2 runs (16 atoms): 28 to 30 s each on 16 vCPUs (AMD EPYC).", "r²SCAN+rVV10 single point of a molecule in the DFT code, with a search for lower electronic states, 2 runs (16 atoms): 45 to 47 s each on 8 vCPUs (AMD EPYC).", "rev-vdW-DF2 single point of a molecule in the DFT code, with a search for lower electronic states (16 atoms): 47 s on 8 vCPUs (AMD EPYC).", "RPBE single point of a molecule in the DFT code, with a search for lower electronic states (16 atoms): 29 s on 8 vCPUs (AMD EPYC).", "HSE06-D3(BJ) single point of a molecule in the DFT code, with a search for lower electronic states (16 atoms): 27 s on 16 vCPUs (AMD EPYC).", "ωB97M-V single point of a molecule in the DFT code, with a search for lower electronic states (16 atoms): 129 s on 16 vCPUs (AMD EPYC)."]}